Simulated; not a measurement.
{"series": "Local modes of C_S–C_S in bulk 2H-WS₂, by charge", "what_changes": "the charge", "about": "These values are gathered from the members' own records, and the series may have further members that aren't given here. A pair of members is compared in the methods that have both. The methods disagree on it if two put it in opposite orders, each by more than any stated margin, and it's otherwise too close to tell if one is within that margin. Signs are counted likewise. A percentage is null where the mean size is within the margin. Agreement between methods doesn't show that they're right.", "quantities": [{"quantity": "the harmonic wavenumber of the highest local vibrational mode of the defect's light atoms and their neighbours, in cm⁻¹", "methods_and_checks": ["Plane-wave PAW DFT in VASP, by finite displacements, in cells of 64 to 224 sites. Each method relaxes the defect itself, on one fixed lattice. A mode counts as local only outside the host's phonon bands, so a defect with none may still vibrate faster than one whose mode lies in a gap between them. Another method's value is for the mode that is highest in r²SCAN, though it may not be that method's own highest. It's r²SCAN's value times their ratio, which may be from a smaller cell or fewer k-points. A small v is a vacancy. For modes of heavier atoms, r²SCAN passed a check against 45 measured lines in semiconductors, with none in an oxide. It found no mode for one. Its harmonic values of the rest were 2.0% off on average and 9% at worst, and its changes between defects in one host were 8% off, with the right sign in 269 of the 270 that were over 3%. HSE06 was about 2% off, and PBEsol and RPBE 3 to 4% too low."], "members": [{"member": "-2", "note": "In r²SCAN it lies 62% above the host's phonon bands. The light atom with the largest share is C (52%), which is nearest to C at 1.72 Å and W at 2.03 Å.", "r²SCAN": 730.0, "HSE06": 736.0, "PBEsol": 710.0, "RPBE": 710.0}, {"member": "-1", "note": "In r²SCAN it lies 61% above the host's phonon bands. The light atom with the largest share is C (48%), which is nearest to C at 1.75 Å and W at 2.03 Å.", "r²SCAN": 724.0, "HSE06": 728.0, "PBEsol": 708.0, "RPBE": 705.0}, {"member": "0", "note": "In r²SCAN it lies 61% above the host's phonon bands. The light atom with the largest share is C (48%), which is nearest to C at 1.77 Å and W at 2.03 Å.", "r²SCAN": 725.0, "HSE06": 728.0, "PBEsol": 709.0, "RPBE": 706.0}], "agreement": {"margin": 10.0, "all methods": {"on_each_member's_sign": {"agree": 3, "disagree": 0}, "on_each_pair's_order": {"agree": 0, "disagree": 0, "too_close_to_tell": 3}}, "HSE06 against r²SCAN": {"on_each_member's_sign": {"agree": 3, "disagree": 0}, "on_each_pair's_order": {"agree": 0, "disagree": 0, "too_close_to_tell": 3}, "mean_difference": 4.33, "mean_absolute_difference_as_percent_of_the_mean_size": 0.6, "mean_absolute_difference_in_changes_between_members_as_percent_of_their_mean_size": null}, "PBEsol against r²SCAN": {"on_each_member's_sign": {"agree": 3, "disagree": 0}, "on_each_pair's_order": {"agree": 0, "disagree": 0, "too_close_to_tell": 3}, "mean_difference": -17.3, "mean_absolute_difference_as_percent_of_the_mean_size": 2.4, "mean_absolute_difference_in_changes_between_members_as_percent_of_their_mean_size": null}, "RPBE against r²SCAN": {"on_each_member's_sign": {"agree": 3, "disagree": 0}, "on_each_pair's_order": {"agree": 0, "disagree": 0, "too_close_to_tell": 3}, "mean_difference": -19.3, "mean_absolute_difference_as_percent_of_the_mean_size": 2.7, "mean_absolute_difference_in_changes_between_members_as_percent_of_their_mean_size": null}}}]}